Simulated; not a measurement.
{"formula": "CoSc6Te5", "space_group": "C2/m", "property": "altermagnetism and spin splitting", "method": {"name": "r²SCAN+rVV10", "program": "dft", "known_error": "Its classing of a given order agreed with a second analysis for all 137 antiferromagnets in our tests, so it is as sure as the calculated order and structure."}, "notes": ["In the calculated order, spins are opposed in all of the Co–Co pairs at 7.09 Å and in none at 7.14 Å. The real crystal's pattern can be another.", "The values leave out spin–orbit coupling.", "The remaining notes are on the crystal's structure and ground state.", "r²SCAN+rVV10 can give a metal moments that are too large, or that the real one lacks, and can choose the wrong order."], "caution": "The crystal's structure or ground state is in some doubt; see the notes after the results.", "structure": {"cell": {"a": 7.139, "b": 12.402, "c": 7.092, "beta": 109.94}, "sites": [["Co", "2a", 0, 0, 0], ["Sc", "4i", 0.2069, 0, 0.774], ["Sc", "8j", 0.2067, 0.1401, 0.211], ["Te", "2d", 0, 0.5, 0.5], ["Te", "4g", 0, 0.3356, 0], ["Te", "4h", 0, 0.1782, 0.5]], "relaxed_in": "r²SCAN+rVV10", "starting_structure": "a guess, made by putting other elements into another crystal's structure, and relaxing or resizing it with learned potentials"}, "values": {"is_altermagnet": false, "largest_spin_moment_within_a_sphere_μB": 0.35}, "ground_state": {"method": "r²SCAN+rVV10", "program": "dft", "energy_above_hull_meV_per_atom": 6, "magnetic_order": "antiferromagnetic"}, "notes_on_the_results": {"notes": ["It isn't an altermagnet, since a translation takes one spin's atoms to the other's, which makes the two spins' bands the same at every k-point. None of the orders that were searched is one.", "The remaining notes are on the crystal's structure and ground state.", "The ground state's bands, in r²SCAN+rVV10, touch or overlap only slightly, and that functional can close a real gap."]}}